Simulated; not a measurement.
{"formula": "Li4Re3O8", "space_group": "R-3m", "property": "magnetic ground state among collinear orders", "method": {"name": "r²SCAN", "program": "dft", "known_error": "On insulators without a U in our tests, it told rightly whether a magnet has a net moment or is an antiferromagnet in 124 of 135, missed measured ordered moments by 0.4 μB on average, and gave an order to 9 of 22 that really have none. Its competing phases and elements may have used any of our builds. Put on one zero, their energies agreed within 0.13 meV per atom in nine of ten, but about one magnetic run in fifty ended in another state."}, "notes": ["The moments are spins alone, and a site's is that within a sphere whose radius is about 0.4 of its atom's shortest bond. That holds only a third to three quarters of a 4d or 5d ion's spin.", "A label such as O3 counts that element's sites, in the structure's order.", "The values with spin–orbit coupling rest on a further run, with no atom moved and the spins started along c. All the others leave it out.", "With spin–orbit coupling a gap in r²SCAN is usually too narrow, so it needn't be nearer the real one than the gap without.", "The magnetic orders were compared without spin–orbit coupling, which is strong on Re, and can change which is lowest."], "caution": "Some of these results are doubtful; see the notes after them.", "values": {"magnetic_order": "antiferromagnetic", "kind_of_order_is_decided_in_this_method": true, "net_moment_μB_per_formula_unit": 0.0, "site_moments_μB": {"Re": [0.49, -0.49], "O3": [0.08, -0.08, 0.0], "O4": [0.08, -0.08, 0.0]}, "with_spin_orbit": {"sizes_of_spin_moments_μB": {"Re": 0.47}}, "without_it_on_the_same_k_points": {"sizes_of_spin_moments_μB": {"Re": 0.49}}, "list_of_orders": [{"order": "spins opposed in 2/3 of the Re–Re pairs at 2.54 Å, 1/3 at 4.94 Å, 1/3 at 5.53 Å and 2/3 at 5.62 Å", "energy_meV_per_magnetic_atom": -49}, {"order": "the ground state's order (spins opposed in 2/3 of the Re–Re pairs at 2.54 Å, 1/3 at 4.94 Å, 2/3 at 5.53 Å and 1/3 at 5.62 Å)", "energy_meV_per_magnetic_atom": -49}, {"order": "spins opposed in 2/3 of the Re–Re pairs at 2.54 Å, 1/3 at 4.94 Å, 2/3 at 5.53 Å and 2/3 at 5.62 Å", "energy_meV_per_magnetic_atom": -49}, {"order": "spins opposed in 2/3 of the Re–Re pairs at 2.54 Å, 2/3 at 4.94 Å, 1/3 at 5.53 Å and 1/3 at 5.62 Å", "energy_meV_per_magnetic_atom": -46}, {"order": "parallel spins", "energy_meV_per_magnetic_atom": 0}]}, "structure": {"cell": {"a": 5.688, "c": 32.018}, "sites": [["Li", "3a", 0, 0, 0], ["Li", "3b", 0, 0, 0.5], ["Li", "6c", 0, 0, 0.1742], ["Li", "6c", 0, 0, 0.2442], ["Li", "6c", 0, 0, 0.3139], ["Re", "18h", 0.1478, 0.8522, 0.584], ["O", "6c", 0, 0, 0.114], ["O", "6c", 0, 0, 0.3715], ["O", "18h", 0.1627, 0.8373, 0.4572], ["O", "18h", 0.1639, 0.8361, 0.95]], "relaxed_in": "r²SCAN", "starting_structure": "a guess, made by putting other elements into another crystal's structure, and relaxing or resizing it with learned potentials"}, "ground_state": {"method": "r²SCAN", "program": "dft", "energy_above_hull_meV_per_atom": 33}, "notes_on_the_results": {"notes": ["By their coarse meshes of k-points, the list's energies can be several meV off.", "Spins are opposed in 2/3 of the Re–Re pairs at 2.52 Å and in 2/3 at 3.17 Å.", "This is the lowest state found from 16 collinear starts. The list's distances and energies, per Re, are from rougher runs with fewer k-points, on the structure relaxed from parallel spins. With the two compared states relaxed and with the full k-points, this state lies 62 meV per Re below parallel spins. The order that is lowest in the list has no final run to set against this one, so the pattern of the opposed spins is in doubt. The list leaves out further states, from −46 up.", "In its magnetic order, a distortion strains the crystal by up to 0.5% and shifts atoms by up to 0.03 Å, which is averaged out in the structure that is given.", "The ground state's band edges weren't searched for again with spin–orbit coupling, so its gap with that may be too wide.", "Without a U, the gap in r²SCAN of a compound with moments on an open d shell can be several times too narrow."]}}